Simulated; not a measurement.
{"property": "energy of slip along a plane", "host": "AlAs", "host_structure": "zinc-blende", "slip": "slip by 1/2[1 -1 0] on (1 1 1), in the shuffle set", "condition": "2×10²⁰ free electrons per cm³", "series": ["The slip by 1/2[1 -1 0] on (1 1 1), in the shuffle set in zinc-blende AlAs, by free carriers"], "definition": "It's the generalised stacking-fault energy: the excess over the perfect crystal, for each unit of area, as the crystal above a plane slips on that below. Its highest value is the unstable fault energy, and isn't a dislocation's Peierls barrier. On the straight path the atoms and the cell relax only along the normal. Its second half mirrors its first. On the free path they also relax sideways, at right angles to the vector. No atom relaxes along the vector, and the plane keeps its smallest cell, so a lower route may exist. The carriers have a uniform background of opposite charge in place of dopants, in the neutral crystal's lattice. The smearing weakens their binding, and a deep level can draw only on the carriers of this short cell.", "method": "r²SCAN, with plane waves and PAW, in a leaning periodic cell of 14 atoms with no vacuum, and one slip plane in its 23 Å. The learned potential PET-MAD mapped 165 shifts, up to 1.4 Å to either side of the straight path, in the unstrained neutral crystal. Its lowest route gave the free path's starts. The plane waves faded out smoothly about a cutoff of 390 eV, with Gaussian smearing of 0.1 eV, and energies are taken to zero width. It was relaxed on 9×9×1 k-points, and its energy is on 20×20×2. The DFT code's search for lower electronic states ran on each final structure, and included magnetic ones. HSE06, PBEsol and LDA repeated the highest points as single points on r²SCAN's structures, at 300, 300 and 300 eV. The structures were scaled by 0.999 for PBEsol and 0.991 for LDA, which brings the pure host to that functional's own volume. HSE06 took the coarser mesh, and its energies add r²SCAN's change from that to the finer one. There is no spin–orbit coupling, and no vibration or temperature. Neighbours are listed out to 3.00 Å, or to 1.22 times the nearest one's distance if that is more.", "known_errors": "The energy of slip hasn't been checked against measurements. Cells half as long again moved six curves' tops by 0.3% on average. A search on a wider grid, with about four times the points, found no lower unbroken path for any of 20 curves drawn at random. The effect of strain or of carriers hasn't been checked against measurements.", "geometry_r2SCAN": {"vector_in_the_printed_cells_ang": [2.008, -3.478, 0.0], "its_length_ang": 4.016, "gap_between_the_atomic_planes_ang": 2.459}, "straight_path": {"highest_energy_mJ_per_m2": {"r2SCAN": 1220, "HSE06": 1198, "PBEsol": 991, "LDA": 1029}, "agreement": "The methods agree on the sign. They span 229, or 21% of their mean size.", "its_share_of_the_vector": 0.5, "steepest_slope_r2SCAN_GPa": 10.03, "curve_r2SCAN": {"share_of_the_vector": [0.071, 0.143, 0.214, 0.286, 0.357, 0.429, 0.5], "energy_mJ_per_m2": [38.6, 155, 345, 598, 882, 1122, 1220], "restoring_stress_GPa": [2.7, 5.38, 7.85, 9.66, 9.7, 6.38, 0.0], "expansion_along_the_normal_ang": [0.0, 0.0, 0.0, 0.0, 0.01, 0.02, 0.01], "shortest_distance_across_the_plane_ang": ["Al–As 2.47", "Al–As 2.49", "Al–As 2.53", "Al–As 2.60", "Al–As 2.71", "Al–As 2.85", "Al–As 3.01"]}, "at_the_highest_point_r2SCAN": {"on_the_coarser_mesh_mJ_per_m2": 1218, "nearest_inequivalent_atoms": [{"element": "Al", "height_ang": -4.51, "neighbours_ang": "3 As at 2.461, 1 As at 2.467", "bader_charge_e": 2.09}, {"element": "As", "height_ang": -2.04, "neighbours_ang": "1 Al at 2.467, 3 Al at 2.494", "bader_charge_e": -2.04}, {"element": "Al", "height_ang": -1.12, "neighbours_ang": "3 As at 2.494, 2 As at 3.013", "bader_charge_e": 1.92}, {"element": "As", "height_ang": 1.12, "neighbours_ang": "3 Al at 2.490, 2 Al at 3.013", "bader_charge_e": -1.98}, {"element": "Al", "height_ang": 2.03, "neighbours_ang": "1 As at 2.466, 3 As at 2.490", "bader_charge_e": 2.06}, {"element": "As", "height_ang": 4.5, "neighbours_ang": "3 Al at 2.458, 1 Al at 2.466", "bader_charge_e": -2.1}], "cell_ang": [[4.016, 0.0, 0.0], [2.008, 3.478, 0.0], [-1.004, -0.58, 22.957]], "atoms_ang": ["As 0.000 0.000 1.226", "Al 2.008 1.159 2.050", "As 2.008 1.159 4.508", "Al 4.016 2.318 5.333", "As 4.016 2.318 7.801", "Al 0.000 0.000 8.719", "As 3.012 1.739 10.966", "Al 5.019 2.898 11.873", "As 5.019 2.898 14.339", "Al 1.004 0.580 15.155", "As 1.004 0.580 17.620", "Al 3.012 1.739 18.440", "As 3.012 1.739 20.901", "Al 5.019 2.898 21.724"]}}, "free_path": {"highest_energy_mJ_per_m2": {"r2SCAN": 1106, "HSE06": 1082, "PBEsol": 872, "LDA": 906}, "agreement": "The methods agree on the sign. They span 234, or 24% of their mean size.", "its_share_of_the_vector": 0.5, "curve_r2SCAN": {"share_of_the_vector": [0.071, 0.143, 0.214, 0.286, 0.357, 0.429, 0.5, 0.571, 0.643, 0.714, 0.786, 0.857, 0.929], "energy_mJ_per_m2": [38.5, 153, 335, 569, 822, 1026, 1106, 1026, 822, 569, 335, 153, 38.5], "restoring_stress_GPa": [2.69, 5.24, 7.37, 8.79, 8.46, 5.3, 0.0, -5.3, -8.46, -8.79, -7.37, -5.24, -2.69], "expansion_along_the_normal_ang": [0.0, 0.0, -0.01, -0.03, -0.04, -0.06, -0.08, -0.06, -0.04, -0.03, -0.01, 0.0, 0.0], "move_to_the_side_ang": [-0.01, -0.08, -0.2, -0.27, -0.39, -0.52, -0.57, -0.52, -0.39, -0.27, -0.2, -0.08, -0.01], "shortest_distance_across_the_plane_ang": ["Al–As 2.47", "Al–As 2.49", "Al–As 2.53", "Al–As 2.59", "Al–As 2.69", "Al–As 2.82", "Al–As 2.98", "Al–As 2.82", "Al–As 2.69", "Al–As 2.59", "Al–As 2.53", "Al–As 2.49", "Al–As 2.47"]}, "at_the_highest_point_r2SCAN": {"on_the_coarser_mesh_mJ_per_m2": 1104, "nearest_inequivalent_atoms": [{"element": "Al", "height_ang": -4.44, "neighbours_ang": "4 As at 2.462", "bader_charge_e": 2.09}, {"element": "As", "height_ang": -1.99, "neighbours_ang": "1 Al at 2.444, 1 Al at 2.463, 2 Al at 2.510", "bader_charge_e": -2.04}, {"element": "Al", "height_ang": -1.08, "neighbours_ang": "1 As at 2.444, 2 As at 2.510, 2 As at 2.980", "bader_charge_e": 1.95}, {"element": "As", "height_ang": 1.08, "neighbours_ang": "1 Al at 2.464, 2 Al at 2.511, 2 Al at 2.980", "bader_charge_e": -1.99}, {"element": "Al", "height_ang": 2.01, "neighbours_ang": "2 As at 2.464, 2 As at 2.511", "bader_charge_e": 2.05}, {"element": "As", "height_ang": 4.47, "neighbours_ang": "3 Al at 2.458, 1 Al at 2.464", "bader_charge_e": -2.11}], "cell_ang": [[4.016, 0.0, 0.0], [2.008, 3.478, 0.0], [-1.494, -0.863, 22.866]], "atoms_ang": ["As 0.161 0.093 1.277", "Al 2.168 1.252 2.102", "As 2.181 1.259 4.558", "Al 4.191 2.419 5.387", "As 4.049 2.338 7.844", "Al -0.008 -0.004 8.746", "As 2.675 1.544 10.915", "Al 4.654 2.687 11.837", "As 4.692 2.709 14.301", "Al 0.676 0.390 15.117", "As 0.676 0.390 17.581", "Al 2.684 1.549 18.401", "As 2.683 1.549 20.862", "Al 4.691 2.708 21.685"]}}, "perfect_crystal_r2SCAN": {"space_group": "F-43m (216)", "unstrained_cell_to_which_the_indices_refer": {"a_ang": 5.679, "b_ang": 5.679, "c_ang": 5.679, "alpha": 90.0, "beta": 90.0, "gamma": 90.0}, "bulk_modulus_at_fixed_shape_and_sites_GPa": 76, "unstrained_gap_eV": 1.81, "atoms": [{"element": "As", "neighbours_ang": "4 Al at 2.459", "bader_charge_e": -2.12}, {"element": "Al", "neighbours_ang": "4 As at 2.459", "bader_charge_e": 2.11}]}, "run_times": ["r²SCAN relaxation of the perfect crystal, in the DFT code (2 atoms): 7 s on 8 vCPUs (AMD EPYC).", "a search of paths of slip on the learned potential PET-MAD (8 atoms): 29 s on 16 vCPUs (AMD EPYC).", "r²SCAN single points of the perfect crystal, in the DFT code (14 atoms): 142 s on 8 vCPUs (AMD EPYC).", "r²SCAN relaxations and single points along a slip, in the DFT code, 3 runs (14 atoms): 155 to 2,349 s each on 16 vCPUs (AMD EPYC, AMD EPYC 9755, Intel Xeon Platinum 8488C).", "HSE06 single points on r²SCAN's structures, in the DFT code (14 atoms): 308 s on 16 vCPUs (Intel Xeon).", "PBEsol search for the perfect crystal's volume, in the DFT code (2 atoms): 4 s on 8 vCPUs (AMD EPYC).", "PBEsol single points on r²SCAN's structures, in the DFT code (14 atoms): 252 s on 16 vCPUs (Intel Xeon).", "LDA search for the perfect crystal's volume, in the DFT code (2 atoms): 10 s on 8 vCPUs (Intel Xeon).", "LDA single points on r²SCAN's structures, in the DFT code (14 atoms): 200 s on 16 vCPUs (Intel Xeon)."]}